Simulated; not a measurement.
{"formula": "Nb12P7", "space_group": "P-6", "property": "orbital make-up of the electronic states", "method": {"name": "r²SCAN, with Löwdin's projections of the states", "program": "our DFT code", "known_error": "In our tests on 61 crystals, our DFT code and VASP agreed within 0.05 eV on a centre and 1 point on a share nine times in ten, but another choice of orbitals often changes a share by 10 to 60% of itself, and typically moves a centre by 0.1 eV, or by 0.3 for an early metal's d and 0.7 for a metal's p."}, "notes": ["Our DFT code projects the states on free atoms' orbitals, made orthogonal by Löwdin's method, and our own script averages over energy, so counts and shares are approximate.", "A shell's centre is the mean energy of the middle 80% of its filled states, over all its element's atoms, and its marks are the means around their 10% and 90% points. Its count includes its share of the bonds, so a formally empty shell has one too.", "Energies are from the Fermi level, and states are counted down to −17 eV. A shell may have gaps between its marks, so its centre is a mean and needn't be a level. Weight in a distant band can pull a mark far out, and the centre too.", "Densities of states are of both spins, and are converged to about 5%, except beside narrow peaks and in dips. Those at the Fermi level are averaged over about 0.1 eV, so beside a steep edge they take in its tail.", "The rest of the states lies in shells that aren't named, such as most elements' outer s, or in no orbital, as between the atoms. Most metals' empty p shells aren't projected on, so their neighbours' counts and shares take in part of that weight."], "structure": {"cell": {"a": 10.024, "c": 3.433}, "sites": [["Nb", "3j", 0.0145, 0.2668, 0], ["Nb", "3j", 0.1318, 0.6288, 0], ["Nb", "3k", 0.2015, 0.1954, 0.5], ["Nb", "3k", 0.5187, 0.1376, 0.5], ["P", "1a", 0, 0, 0], ["P", "3j", 0.4377, 0.2823, 0], ["P", "3k", 0.1702, 0.4651, 0.5]], "relaxed_in": "r²SCAN", "starting_structure": "a guess, made by putting other elements into another crystal's structure, and relaxing or resizing it with learned potentials"}, "values": {"filled_shells": {"Nb 4d": {"electrons_per_atom": 4.4, "centre_eV": -2.9, "lower_mark_eV": -7.1, "upper_mark_eV": -0.7}, "P 3p": {"electrons_per_atom": 3.5, "centre_eV": -4.89, "lower_mark_eV": -6.5, "upper_mark_eV": -2.7}}, "states_at_the_fermi_level_per_eV_per_atom": 0.32, "mean_states_per_eV_per_atom_in_ranges_from_the_fermi_level": {"−1.5 to 0 eV": 0.53, "−0.3 to 0 eV": 0.35, "0 to 0.3 eV": 0.39, "0 to 1.5 eV": 0.62}, "shares_at_the_fermi_level_percent": {"Nb 4d": 83, "P 3p": 10, "the rest": 7}, "states_at_the_fermi_level_per_eV_per_atom_of_its_element": {"Nb 4d": 0.42, "P 3p": 0.087}}, "ground_state": {"method": "r²SCAN", "program": "our DFT code", "energy_above_hull_meV_per_atom": 14, "magnetic_order": "none"}, "notes_on_the_results": {"notes": ["Within 1.5 eV of the Fermi level the density of states, per eV and atom and averaged over about 0.1 eV, is highest (0.97) at the upper end of that range. Within 1.5 eV of the Fermi level it is lowest (0.32) at the Fermi level."]}, "run_times": {"this_property": ["Our DFT code, r²SCAN single point with density of states (19 atoms, 160 k-points, 1,216-point k-mesh for the density of states): 43 s on 16 vCPUs (AMD EPYC)."]}}